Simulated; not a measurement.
{"formula": "Ca2MnN3", "space_group": "C2/c", "property": "orbital make-up of the electronic states", "method": {"name": "r²SCAN, with Löwdin's projections of the states", "program": "our DFT code", "known_error": "In our tests on 61 crystals, our DFT code and VASP agreed within 0.05 eV on a centre and 1 point on a share nine times in ten, but another choice of orbitals often changes a share by 10 to 60% of itself, and typically moves a centre by 0.1 eV, or by 0.3 for an early metal's d and 0.7 for a metal's p."}, "notes": ["Our DFT code projects the states on free atoms' orbitals, made orthogonal by Löwdin's method, and our own script averages over energy, so counts and shares are approximate.", "A shell's centre is the mean energy of the middle 80% of its filled states, over all its element's atoms, and its marks are the means around their 10% and 90% points. Its count includes its share of the bonds, so a formally empty shell has one too.", "What a shell has below the lowest energy that is counted, as in the 2s bands of N, O and F, is left out, so its count can be short.", "Energies are from the valence-band top, and states are counted down to −12 eV. A shell may have gaps between its marks, so its centre is a mean and needn't be a level. Weight in a distant band can pull a mark far out, and the centre too.", "The shares of the highest filled and the lowest empty state are means over any states that are degenerate with them. Those within 0.3 eV can differ, since a flatter band nearby can outweigh that state.", "The rest of the states lies in shells that aren't named, such as most elements' outer s, or in no orbital, as between the atoms. Most metals' empty p shells aren't projected on, so their neighbours' counts and shares take in part of that weight.", "The empty d shell of Ca is projected on for the shares, and not for the counts.", "The d shell of Ca is wide enough to take in part of the neighbours' states, so its weight in the filled states can be too high.", "The remaining notes are on the crystal's structure and ground state.", "r²SCAN can choose the wrong magnetic order, or give one to a crystal that really has none."], "caution": "The crystal's structure or ground state is in some doubt; see the notes after the results.", "structure": {"cell": {"a": 5.395, "b": 10.339, "c": 11.547, "beta": 91.78}, "sites": [["Ca", "8f", 0.2395, 0.2012, 0.3535], ["Ca", "8f", 0.2414, 0.1107, 0.9236], ["Mn", "8f", 0.2416, 0.4984, 0.8379], ["N", "4e", 0, 0.4282, 0.25], ["N", "4e", 0, 0.9819, 0.25], ["N", "8f", 0.2085, 0.3345, 0.8664], ["N", "8f", 0.2355, 0.0935, 0.5393]], "relaxed_in": "r²SCAN", "starting_structure": "a guess, made by putting other elements into another crystal's structure, and relaxing or resizing it with learned potentials"}, "values": {"filled_shells": {"Mn 3d": {"electrons_per_atom": 5.1, "centre_eV": -4.09, "lower_mark_eV": -5.6, "upper_mark_eV": -0.7}, "N 2p": {"electrons_per_atom": 4.4, "centre_eV": -3.37, "lower_mark_eV": -5.5, "upper_mark_eV": -1.2}}, "shares_within_0.3_eV_of_the_valence_band_top_percent": {"N 2p": 50, "Mn 3d": 39, "Ca 3d": 8, "the rest": 3}, "shares_within_0.3_eV_of_the_conduction_band_bottom_percent": {"Mn 3d": 52, "N 2p": 24, "Ca 3d": 16, "the rest": 7}, "shares_of_the_highest_filled_state_percent": {"N 2p": 56, "Mn 3d": 37, "Ca 3d": 4, "the rest": 3}, "shares_of_the_lowest_empty_state_percent": {"Mn 3d": 54, "Ca 3d": 23, "N 2p": 17, "the rest": 6}}, "ground_state": {"method": "r²SCAN", "program": "our DFT code", "energy_above_hull_meV_per_atom": 0, "magnetic_order": "antiferromagnetic"}, "notes_on_the_results": {"notes": ["The remaining notes are on the crystal's structure and ground state.", "Without a U, the gap in r²SCAN of a compound with moments on an open d shell can be several times too narrow."]}, "run_times": {"this_property": ["Our DFT code, r²SCAN single point with density of states, 2 runs (48 atoms, 54 k-points, 330-point k-mesh for the density of states, spin-polarised): 4.6 to 5.9 min each on 16 vCPUs (AMD EPYC).", "Of these, the runs added for the analysis of the shells (methods run: r²SCAN) used 94 vCPU-minutes.", "Of these, the runs added for the analysis of the band edges (methods run: r²SCAN) used 74 vCPU-minutes.", "A calculation may also rest on runs that weren't added for it."]}}